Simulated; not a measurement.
{"series": "Pairs of Mg on a site of B with a defect on a site of B in zinc-blende BN, at the charge -1", "what_changes": "the partner", "about": "These values are gathered from the members' own records, and the series may have further members that aren't given here. A pair of members is compared in the methods that have both. The methods disagree on it if two put it in opposite orders, each by more than any stated margin, and it's otherwise too close to tell if one is within that margin. Signs are counted likewise. A percentage is null where the mean size is within the margin. Agreement between methods doesn't show that they're right.", "quantities": [{"quantity": "the relaxation volume with the Fermi level tied to the valence band's edge, in Å³", "methods_and_checks": ["Plane-wave PAW DFT, from supercells' stresses, with each method on its own lattice. Against measurements, and as a share of their mean size, HSE06 missed the volumes of 12 dopants in Si, Ge, GaAs and diamond by 20% on average, the pressure shifts of 16 levels in Si, Ge, GaAs and InP by 19%, and the traceless dipoles of 6 defects in Si and diamond by 26%, with every clear sign right. Most of those levels' shifts are largely the band's own. No other host was checked, and so no oxide or nitride."], "members": [{"member": "Be on a site of B", "HSE06": 12.4, "DD-r²SCAN": 12.4, "r²SCAN": 12.6}, {"member": "Mg on a site of B", "HSE06": 20.1, "DD-r²SCAN": 20.1, "r²SCAN": 20.4}], "agreement": {"margin": 0.7, "all methods": {"on_each_member's_sign": {"agree": 2, "disagree": 0}, "on_each_pair's_order": {"agree": 1, "disagree": 0}}, "DD-r²SCAN against HSE06": {"on_each_member's_sign": {"agree": 2, "disagree": 0}, "on_each_pair's_order": {"agree": 1, "disagree": 0}, "mean_difference": 0.0, "mean_absolute_difference_as_percent_of_the_mean_size": 0.0, "mean_absolute_difference_in_changes_between_members_as_percent_of_their_mean_size": 0.0}, "r²SCAN against HSE06": {"on_each_member's_sign": {"agree": 2, "disagree": 0}, "on_each_pair's_order": {"agree": 1, "disagree": 0}, "mean_difference": 0.25, "mean_absolute_difference_as_percent_of_the_mean_size": 1.5, "mean_absolute_difference_in_changes_between_members_as_percent_of_their_mean_size": 1.3}}}]}